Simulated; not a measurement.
{"material": "Cmcm InVO₄(010) on F-43m BP(111)B", "family": "junctions of semiconductors and insulators", "design": {"substrate": "BP", "film": "InVO4", "fit": 1}, "method": "One abrupt interface between two stoichiometric slabs in vacuum, at 0 K, with the film strained to the substrate. Indices are on the axes of each space group's standard setting. Each crystal was relaxed beforehand in r²SCAN+rVV10 in VASP. The learned potential PET-MAD ranked its faces and endings, and with D3 chose the arrangement, and but for magnetic metals and some other magnets set the film's thinning and inner displacements and each slab's far face, which DFT holds as they are. r²SCAN+rVV10 in our DFT code (PAW, 480 eV, dipole correction) relaxed up to 6 Å on each side of the interface, and the same atoms of each slab alone, for up to three pairs of endings. The values are those of the pair with the highest work of separation less the cost of its two cuts, which is the potential's less what the bare slabs gain in DFT. Band edges are those of the unstrained bulk crystals in HSE06, plus any spin–orbit shift from r²SCAN in VASP, lined up by the atoms' potentials in each slab's middle, and followed to the interface along any field there.", "check_against_measurements": {"summary": "The valence offsets were compared with published measurements on 103 pairs, whatever face was measured, and the conduction offsets on 40, many of them derived from measured gaps. They were 0.91 and 0.93 eV off (root mean square). Half of the valence offsets were within 0.38 eV, but 19 missed by over 1 eV, and the worst by 3.9 eV. Sorted afterwards, those with a face that is said to be made neutral by a partly filled plane, or with a warning of a field, did no better than predicting no change, and those with a gap of over 6 eV were about 1.2 eV off. The work and the dipole are unchecked. About a fifth of the library was added after this comparison: most of its magnets, ordered alloys and semimetals, every crystal of over 24 atoms, and those with Pr, Nd or a noble gas.", "properties": {"valence offset": {"bar": "missed, with a mean error in a change of 0.92 eV, against a bar of 0.35 and 1.76 for predicting no change", "least_change_taken_as_resolved": "0.95 eV"}, "conduction offset": {"bar": "missed, with a mean error in a change of 0.70 eV, against a bar of 0.35 and 1.42 for predicting no change", "least_change_taken_as_resolved": "0.95 eV"}}}, "known_limit": "Our DFT code often warns that a k-mesh, which is shifted off Γ, lacks the crystal's symmetry. For 107 bulk crystals with that warning, the HSE06 gaps were within 0.1 eV of VASP's. Its effect on the slabs is untested.", "warnings": ["Nothing tests how far the two crystals would react in time, or whether this interface could be grown. Other faces, endings or oxygen contents can give very different values."], "caution": "Some of these results are doubtful; see the notes after them.", "substrate": {"formula": "BP", "space_group": "F-43m", "lattice_lengths_A": [4.527, 4.527, 4.527], "face": "(111)B", "cells_in_the_ending": 4, "outer_planes_before_relaxing": "P₃, B₄ at 0.7 Å, P₄ at 2.6 Å", "on_the_relaxed_bare_face": "each element's outermost atom lies at a depth of 0.0 Å for P and 0.8 Å for B", "hse06_gap_eV": 1.95, "r2scan_rvv10_gap_without_spin_orbit_coupling_eV": 1.38, "spin_orbit_coupling_included": false, "bare_ionisation_energy_eV": 6.44, "bare_electron_affinity_eV": 4.49}, "film": {"formula": "InVO4", "space_group": "Cmcm", "lattice_lengths_A": [5.751, 8.446, 6.621], "face": "(010)", "cells_in_the_ending": 1, "outer_planes_before_relaxing": "O₂, V at 0.9 Å, In₂O₂ at 2.0 Å, O₂ at 2.3 Å", "on_the_relaxed_bare_face": "each element's outermost atom lies at a depth of 0.0 Å for O, 1.0 Å for V and 2.1 Å for In", "note": "The lattice lengths are the unstrained crystal's, and the bare levels the strained film's.", "hse06_gap_eV": 4.65, "r2scan_rvv10_gap_without_spin_orbit_coupling_eV": 3.53, "spin_orbit_coupling_included": true, "bare_ionisation_energy_eV": 9.87, "bare_electron_affinity_eV": 5.22}, "fit": "2 cells of InVO₄(010) on 8 of BP(111)B, with [001] along [10-1], in 71.0 Å² and 264 atoms; the film is strained by −3.3% and −3.6% in the plane and +4.0% along its normal", "values": {"valence_offset_eV": -2.83, "conduction_offset_eV": -0.14, "work_of_separation_J_per_m2": 1.37, "shortest_distance_across_A": 1.61, "interface_dipole_eV": 0.59, "alignment": "between types I and II, as the two conduction edges are nearly level"}, "standard_errors": {}, "definitions": {"valence_offset_eV": "The film's valence edge less the substrate's.", "conduction_offset_eV": "The film's conduction edge less the substrate's.", "work_of_separation_J_per_m2": "The energy to part the interface into two relaxed slabs, with the film still strained.", "shortest_distance_across_A": "The shortest distance between an atom of the substrate and one of the film.", "interface_dipole_eV": "How far joining raises the film's levels against the substrate's, from where a common vacuum level puts them."}, "search": ["the learned potential PET-MAD, with D3's dispersion, relaxed 32 placings of 2 pairs of endings, and has a work of separation of 1.25 J/m² for this one", "BP(111)B is made neutral by a partly filled outer plane, and ends, before relaxing and in 4 cells of its face, in P₃, B₄ at 0.7 Å, P₄ at 2.6 Å", "InVO₄ ends, before relaxing and in one cell of its face, in O₂, V at 0.9 Å, In₂O₂ at 2.0 Å, O₂ at 2.3 Å"], "other_endings": ["in the same DFT with BP ending in B, P₄ at 2.0 Å, B₄ at 2.6 Å, which ranks 0.23 J/m² behind: valence offset −2.03 eV, conduction offset +0.67 eV, dipole +2.12 eV and work of separation 1.16 J/m², with a bare ionisation energy of 5.72 eV for BP and O–B nearest across (its joined cell's furthest atom, of B, moved 2.72 Å; less sure, for a field in a slab, states deep in a bare slab's gap, a rearranged joined cell and a rearranged bare slab)"], "bonding": "shortest distance across 1.61 Å (O–P, the film's atom first); contacts within 1.17 times their covalent radii and 0.7 Å of both atoms' shortest: O–P 2.8 per nm² at 1.61 Å, In–P 2.8 per nm² at 2.74–2.75 Å", "structure": {"cell_A": [[6.402, 0.0, 0.0], [0.0, 11.089, 0.0], [0.0, 0.0, 60.48]], "symbols": "P B B B B P P P P B B B B P P P P B B B B P P P P B B B B P P P P B B B B P P P P B B B B P P P P B B B B P P P P B B B B P P P P B B B B P P P P B B B B P P P P B B B B P P P P B B B B P P P P B B B B P P P P B B B B P P P P B B B B P P P P B B B B P P P P B B B B P P P P B B B B P P P O O V O O In In O O V O O O O V O O In In O O V O O O O V O O In In O O V O O O O V O O In In O O V O O O O V O O In In O O V O O O O V O O In In O O V O O O O V O O In In O O V O O O O V O O In In O O V O O O O V O O In In O O V O O O O V O O In In O O V O O", "substrate_atoms": 144, "positions_from_the_learned_potential_A": [[1.6, 4.63, 7.1], [0.17, 3.81, 8.47], [1.61, 0.94, 8.75], [3.04, 3.8, 8.47], [4.81, 0.74, 8.47], [3.22, 1.86, 8.95], [1.61, 4.62, 9.47], [6.4, 1.87, 8.96], [4.81, 4.62, 8.95], [1.59, 4.62, 11.32], [3.21, 1.87, 11.06], [4.81, 4.61, 11.04], [6.4, 1.84, 11.06], [4.8, 2.77, 11.72], [0.03, 11.08, 11.76], [1.6, 2.76, 11.77], [3.18, 0.03, 11.76], [0.0, 0.0, 13.72], [4.8, 2.77, 13.72], [3.2, 0.0, 13.72], [1.6, 2.77, 13.72], [0.0, 3.7, 14.37], [1.6, 0.92, 14.37], [3.2, 3.7, 14.37], [4.8, 0.92, 14.37], [1.6, 0.92, 16.33], [6.4, 3.7, 16.33], [4.8, 0.92, 16.33], [3.2, 3.7, 16.33], [1.6, 4.62, 16.98], [3.2, 1.85, 16.98], [4.8, 4.62, 16.98], [0.0, 1.85, 16.98], [3.2, 1.85, 18.94], [1.6, 4.62, 18.94], [0.0, 1.85, 18.94], [4.8, 4.62, 18.94], [0.0, 0.0, 19.6], [4.8, 2.77, 19.6], [3.2, 0.0, 19.6], [1.6, 2.77, 19.6], [4.8, 2.77, 21.56], [0.0, 0.0, 21.56], [1.6, 2.77, 21.56], [3.2, 0.0, 21.56], [1.6, 0.92, 22.21], [6.4, 3.7, 22.21], [4.8, 0.92, 22.21], [3.2, 3.7, 22.21], [0.0, 3.7, 24.17], [1.6, 0.92, 24.17], [3.2, 3.7, 24.17], [4.8, 0.92, 24.17], [3.2, 1.85, 24.82], [1.6, 4.62, 24.82], [0.0, 1.85, 24.82], [4.8, 4.62, 24.82], [1.6, 4.63, 26.84], [3.2, 1.84, 26.68], [4.8, 4.62, 26.83], [0.01, 1.84, 26.81], [4.78, 2.73, 27.39], [6.39, 0.01, 27.5], [1.64, 2.76, 27.43], [3.19, 0.04, 27.47], [0.02, 0.07, 29.48], [4.25, 2.37, 29.21], [3.17, 0.76, 29.29], [2.19, 2.4, 29.26], [1.55, 0.97, 30.36], [3.3, 3.78, 29.96], [4.8, 0.9, 30.34], [4.8, 10.17, 7.1], [3.37, 9.35, 8.47], [4.81, 6.49, 8.75], [6.24, 9.34, 8.47], [1.61, 6.28, 8.47], [0.02, 7.41, 8.95], [4.81, 10.17, 9.47], [3.19, 7.42, 8.96], [1.6, 10.16, 8.95], [4.79, 10.17, 11.32], [0.01, 7.41, 11.06], [1.61, 10.16, 11.04], [3.19, 7.39, 11.06], [1.6, 8.32, 11.72], [3.23, 5.54, 11.76], [4.8, 8.3, 11.77], [6.38, 5.57, 11.76], [3.2, 5.54, 13.72], [1.6, 8.32, 13.72], [6.4, 5.54, 13.72], [4.8, 8.32, 13.72], [3.2, 9.24, 14.37], [4.8, 6.47, 14.37], [0.0, 9.24, 14.37], [1.6, 6.47, 14.37], [4.8, 6.47, 16.33], [3.2, 9.24, 16.33], [1.6, 6.47, 16.33], [6.4, 9.24, 16.33], [4.8, 10.16, 16.98], [0.0, 7.39, 16.98], [1.6, 10.16, 16.98], [3.2, 7.39, 16.98], [0.0, 7.39, 18.94], [4.8, 10.16, 18.94], [3.2, 7.39, 18.94], [1.6, 10.16, 18.94], [3.2, 5.54, 19.6], [1.6, 8.32, 19.6], [6.4, 5.54, 19.6], [4.8, 8.32, 19.6], [1.6, 8.32, 21.56], [3.2, 5.54, 21.56], [4.8, 8.32, 21.56], [6.4, 5.54, 21.56], [4.8, 6.47, 22.21], [3.2, 9.24, 22.21], [1.6, 6.47, 22.21], [0.0, 9.24, 22.21], [3.2, 9.24, 24.17], [4.8, 6.47, 24.17], [0.0, 9.24, 24.17], [1.6, 6.47, 24.17], [0.0, 7.39, 24.82], [4.8, 10.16, 24.82], [3.2, 7.39, 24.82], [1.6, 10.16, 24.82], [4.8, 10.18, 26.85], [6.39, 7.38, 26.69], [1.59, 10.17, 26.84], [3.21, 7.4, 26.82], [1.56, 8.28, 27.4], [3.2, 5.56, 27.47], [4.84, 8.3, 27.47], [6.39, 5.59, 27.48], [3.19, 5.63, 29.42], [1.03, 7.91, 29.21], [0.01, 6.29, 29.33], [5.42, 7.95, 29.33], [4.73, 6.47, 30.35], [0.12, 9.32, 30.07], [1.63, 6.47, 30.35], [4.55, 3.77, 53.36], [0.82, 3.78, 53.38], [5.9, 3.75, 52.48], [5.9, 5.19, 51.3], [5.9, 2.27, 51.36], [4.34, 0.97, 50.96], [1.06, 0.97, 50.97], [2.7, 2.31, 50.87], [2.7, 5.18, 50.88], [2.7, 3.74, 49.81], [4.04, 3.75, 48.83], [1.37, 3.75, 48.83], [4.53, 0.97, 48.84], [0.87, 0.99, 48.84], [5.9, 0.98, 47.92], [5.89, 2.38, 46.87], [5.92, 5.12, 46.87], [4.3, 3.75, 46.66], [1.1, 3.75, 46.66], [2.71, 5.13, 46.45], [2.69, 2.38, 46.45], [2.7, 0.98, 45.37], [4.04, 1.02, 44.4], [1.36, 0.93, 44.4], [4.56, 3.7, 44.52], [0.84, 3.8, 44.52], [5.9, 3.75, 43.55], [5.89, 5.15, 42.47], [5.92, 2.35, 42.47], [4.3, 0.98, 42.26], [1.1, 0.98, 42.26], [2.71, 2.35, 42.05], [2.69, 5.15, 42.05], [2.7, 3.75, 40.98], [4.04, 3.8, 40.01], [1.36, 3.7, 40.01], [4.56, 0.93, 40.12], [0.84, 1.03, 40.12], [5.9, 0.98, 39.15], [5.89, 2.38, 38.08], [5.92, 5.12, 38.08], [4.3, 3.75, 37.87], [1.1, 3.75, 37.87], [2.71, 5.13, 37.66], [2.69, 2.38, 37.66], [2.64, 0.98, 36.59], [3.81, 0.95, 35.44], [1.11, 0.94, 35.9], [4.39, 3.75, 35.71], [0.68, 3.74, 35.66], [5.71, 3.75, 34.74], [5.72, 5.19, 33.69], [5.7, 2.31, 33.68], [4.15, 1.0, 33.03], [0.89, 0.91, 33.87], [2.44, 2.26, 33.5], [2.46, 5.24, 33.5], [2.16, 3.75, 32.64], [3.56, 3.72, 31.54], [0.81, 3.78, 31.81], [4.55, 9.31, 53.36], [0.82, 9.33, 53.38], [5.9, 9.3, 52.48], [5.9, 10.74, 51.3], [5.9, 7.82, 51.36], [4.34, 6.52, 50.96], [1.06, 6.51, 50.97], [2.7, 7.85, 50.87], [2.7, 10.72, 50.88], [2.7, 9.29, 49.81], [4.04, 9.29, 48.83], [1.37, 9.3, 48.83], [4.53, 6.52, 48.84], [0.87, 6.53, 48.84], [5.9, 6.52, 47.92], [5.89, 7.92, 46.87], [5.92, 10.67, 46.87], [4.3, 9.3, 46.66], [1.1, 9.29, 46.66], [2.71, 10.67, 46.45], [2.69, 7.92, 46.45], [2.7, 6.52, 45.37], [4.04, 6.57, 44.4], [1.36, 6.47, 44.4], [4.56, 9.24, 44.52], [0.84, 9.35, 44.52], [5.9, 9.29, 43.55], [5.89, 10.69, 42.47], [5.92, 7.9, 42.47], [4.3, 6.52, 42.26], [1.1, 6.52, 42.26], [2.71, 7.9, 42.05], [2.69, 10.69, 42.05], [2.7, 9.3, 40.98], [4.04, 9.34, 40.01], [1.36, 9.25, 40.01], [4.56, 6.47, 40.12], [0.84, 6.57, 40.12], [5.9, 6.52, 39.15], [5.89, 7.92, 38.08], [5.92, 10.67, 38.08], [4.3, 9.3, 37.87], [1.1, 9.29, 37.87], [2.71, 10.67, 37.66], [2.69, 7.92, 37.66], [2.64, 6.53, 36.59], [3.81, 6.56, 35.44], [1.12, 6.54, 35.89], [4.35, 9.29, 35.71], [0.64, 9.3, 35.66], [5.67, 9.3, 34.74], [5.67, 10.7, 33.64], [5.69, 7.89, 33.64], [4.17, 6.51, 33.06], [0.91, 6.6, 33.86], [2.51, 7.89, 33.26], [2.49, 10.7, 33.26], [2.25, 9.29, 32.24], [3.39, 9.31, 31.13], [0.54, 9.29, 31.62]], "relaxed_positions_A": [[1.6, 4.63, 7.1], [0.17, 3.81, 8.47], [1.61, 0.94, 8.75], [3.04, 3.8, 8.47], [4.81, 0.74, 8.47], [3.22, 1.86, 8.95], [1.61, 4.62, 9.47], [6.4, 1.87, 8.96], [4.81, 4.62, 8.95], [1.59, 4.62, 11.32], [3.21, 1.87, 11.06], [4.81, 4.61, 11.04], [6.4, 1.84, 11.06], [4.8, 2.77, 11.72], [0.03, 11.08, 11.76], [1.6, 2.76, 11.77], [3.18, 0.03, 11.76], [0.0, 0.0, 13.72], [4.8, 2.77, 13.72], [3.2, 0.0, 13.72], [1.6, 2.77, 13.72], [0.0, 3.7, 14.37], [1.6, 0.92, 14.37], [3.2, 3.7, 14.37], [4.8, 0.92, 14.37], [1.6, 0.92, 16.33], [6.4, 3.7, 16.33], [4.8, 0.92, 16.33], [3.2, 3.7, 16.33], [1.6, 4.62, 16.98], [3.2, 1.85, 16.98], [4.8, 4.62, 16.98], [0.0, 1.85, 16.98], [3.2, 1.85, 18.94], [1.6, 4.62, 18.94], [0.0, 1.85, 18.94], [4.8, 4.62, 18.94], [0.0, 0.0, 19.6], [4.8, 2.77, 19.6], [3.2, 0.0, 19.6], [1.6, 2.77, 19.6], [4.8, 2.77, 21.56], [0.0, 0.0, 21.56], [1.6, 2.77, 21.56], [3.2, 0.0, 21.56], [1.6, 0.92, 22.21], [6.4, 3.7, 22.21], [4.8, 0.92, 22.21], [3.2, 3.7, 22.21], [0.0, 3.7, 24.17], [1.6, 0.92, 24.17], [3.2, 3.7, 24.17], [4.8, 0.92, 24.17], [3.2, 1.85, 24.82], [1.6, 4.62, 24.82], [0.0, 1.85, 24.82], [4.8, 4.62, 24.82], [1.6, 4.63, 26.84], [3.19, 1.83, 26.69], [4.8, 4.62, 26.84], [0.02, 1.84, 26.81], [4.78, 2.72, 27.39], [6.39, 0.02, 27.5], [1.64, 2.76, 27.43], [3.18, 0.04, 27.48], [0.01, 0.07, 29.49], [4.28, 2.38, 29.22], [3.15, 0.75, 29.33], [2.17, 2.43, 29.29], [1.51, 1.0, 30.37], [3.32, 3.78, 29.95], [4.79, 0.9, 30.33], [4.8, 10.17, 7.1], [3.37, 9.35, 8.47], [4.81, 6.49, 8.75], [6.24, 9.34, 8.47], [1.61, 6.28, 8.47], [0.02, 7.41, 8.95], [4.81, 10.17, 9.47], [3.19, 7.42, 8.96], [1.6, 10.16, 8.95], [4.79, 10.17, 11.32], [0.01, 7.41, 11.06], [1.61, 10.16, 11.04], [3.19, 7.39, 11.06], [1.6, 8.32, 11.72], [3.23, 5.54, 11.76], [4.8, 8.3, 11.77], [6.38, 5.57, 11.76], [3.2, 5.54, 13.72], [1.6, 8.32, 13.72], [6.4, 5.54, 13.72], [4.8, 8.32, 13.72], [3.2, 9.24, 14.37], [4.8, 6.47, 14.37], [0.0, 9.24, 14.37], [1.6, 6.47, 14.37], [4.8, 6.47, 16.33], [3.2, 9.24, 16.33], [1.6, 6.47, 16.33], [6.4, 9.24, 16.33], [4.8, 10.16, 16.98], [0.0, 7.39, 16.98], [1.6, 10.16, 16.98], [3.2, 7.39, 16.98], [0.0, 7.39, 18.94], [4.8, 10.16, 18.94], [3.2, 7.39, 18.94], [1.6, 10.16, 18.94], [3.2, 5.54, 19.6], [1.6, 8.32, 19.6], [6.4, 5.54, 19.6], [4.8, 8.32, 19.6], [1.6, 8.32, 21.56], [3.2, 5.54, 21.56], [4.8, 8.32, 21.56], [6.4, 5.54, 21.56], [4.8, 6.47, 22.21], [3.2, 9.24, 22.21], [1.6, 6.47, 22.21], [0.0, 9.24, 22.21], [3.2, 9.24, 24.17], [4.8, 6.47, 24.17], [0.0, 9.24, 24.17], [1.6, 6.47, 24.17], [0.0, 7.39, 24.82], [4.8, 10.16, 24.82], [3.2, 7.39, 24.82], [1.6, 10.16, 24.82], [4.8, 10.18, 26.85], [6.39, 7.38, 26.7], [1.59, 10.16, 26.85], [3.22, 7.4, 26.81], [1.57, 8.27, 27.41], [3.2, 5.57, 27.47], [4.85, 8.31, 27.48], [6.39, 5.59, 27.48], [3.19, 5.63, 29.43], [1.06, 7.91, 29.23], [0.0, 6.26, 29.35], [5.42, 7.96, 29.36], [4.73, 6.47, 30.33], [0.15, 9.32, 30.07], [1.63, 6.45, 30.35], [4.51, 3.79, 53.29], [0.78, 3.81, 53.31], [5.85, 3.78, 52.41], [5.85, 5.22, 51.23], [5.86, 2.3, 51.29], [4.3, 1.0, 50.89], [1.02, 0.99, 50.89], [2.66, 2.33, 50.8], [2.66, 5.2, 50.8], [2.66, 3.77, 49.74], [3.99, 3.77, 48.76], [1.32, 3.78, 48.76], [4.48, 1.0, 48.76], [0.83, 1.01, 48.77], [5.86, 1.0, 47.85], [5.85, 2.4, 46.79], [5.87, 5.15, 46.79], [4.26, 3.78, 46.59], [1.06, 3.77, 46.58], [2.67, 5.15, 46.38], [2.65, 2.4, 46.38], [2.66, 1.0, 45.3], [4.0, 1.05, 44.33], [1.32, 0.95, 44.33], [4.52, 3.72, 44.45], [0.79, 3.82, 44.44], [5.86, 3.77, 43.47], [5.85, 5.17, 42.4], [5.87, 2.38, 42.4], [4.26, 1.0, 42.19], [1.06, 1.0, 42.19], [2.67, 2.38, 41.98], [2.65, 5.17, 41.98], [2.66, 3.78, 40.91], [4.0, 3.82, 39.94], [1.32, 3.73, 39.94], [4.52, 0.95, 40.05], [0.79, 1.05, 40.05], [5.86, 1.0, 39.08], [5.85, 2.4, 38.01], [5.87, 5.15, 38.01], [4.26, 3.78, 37.8], [1.06, 3.77, 37.8], [2.67, 5.15, 37.59], [2.65, 2.4, 37.59], [2.63, 1.0, 36.5], [3.88, 0.97, 35.45], [1.16, 0.96, 35.7], [4.39, 3.78, 35.65], [0.7, 3.78, 35.62], [5.73, 3.78, 34.69], [5.73, 5.22, 33.64], [5.73, 2.36, 33.63], [4.21, 1.01, 33.01], [0.95, 0.97, 33.63], [2.55, 2.31, 33.52], [2.56, 5.26, 33.54], [2.3, 3.79, 32.66], [3.65, 3.77, 31.53], [0.91, 3.81, 31.9], [4.51, 9.34, 53.29], [0.78, 9.35, 53.31], [5.85, 9.32, 52.41], [5.85, 10.76, 51.23], [5.86, 7.84, 51.29], [4.3, 6.54, 50.89], [1.02, 6.53, 50.89], [2.66, 7.88, 50.8], [2.66, 10.74, 50.8], [2.66, 9.31, 49.74], [3.99, 9.31, 48.76], [1.32, 9.32, 48.76], [4.48, 6.54, 48.76], [0.83, 6.56, 48.77], [5.86, 6.55, 47.85], [5.85, 7.94, 46.79], [5.87, 10.69, 46.79], [4.26, 9.32, 46.59], [1.06, 9.32, 46.58], [2.67, 10.69, 46.38], [2.65, 7.94, 46.38], [2.66, 6.55, 45.3], [4.0, 6.59, 44.33], [1.32, 6.5, 44.33], [4.52, 9.27, 44.45], [0.79, 9.37, 44.44], [5.86, 9.32, 43.47], [5.85, 10.72, 42.4], [5.87, 7.92, 42.4], [4.26, 6.55, 42.19], [1.06, 6.55, 42.19], [2.67, 7.92, 41.98], [2.65, 10.72, 41.98], [2.66, 9.32, 40.91], [4.0, 9.36, 39.94], [1.32, 9.27, 39.94], [4.52, 6.5, 40.05], [0.79, 6.6, 40.05], [5.86, 6.55, 39.08], [5.85, 7.94, 38.01], [5.87, 10.69, 38.01], [4.26, 9.32, 37.8], [1.06, 9.32, 37.8], [2.67, 10.69, 37.59], [2.65, 7.94, 37.59], [2.63, 6.55, 36.51], [3.87, 6.6, 35.44], [1.15, 6.58, 35.73], [4.37, 9.33, 35.65], [0.68, 9.32, 35.62], [5.71, 9.33, 34.7], [5.73, 10.73, 33.61], [5.73, 7.93, 33.6], [4.2, 6.57, 33.01], [0.94, 6.6, 33.67], [2.55, 7.93, 33.24], [2.57, 10.72, 33.23], [2.32, 9.32, 32.22], [3.47, 9.3, 31.13], [0.61, 9.33, 31.62]], "largest_force_eV_per_A": 0.035}, "notes_on_the_results": {"warnings": ["Alone, the slab of BP has states deep in its gap, as a face that isn't fully reconstructed does. Its bare levels, the dipole and the work may therefore be far from a real surface's, and so may the line-up where the crystals hardly bond.", "Alone, the slab of InVO₄ has states deep in its gap, as a face that isn't fully reconstructed does. Its bare levels, the dipole and the work may therefore be far from a real surface's, and so may the line-up where the crystals hardly bond.", "Alone, the slab of InVO₄ has rearranged, moving an atom of O by 1.3 Å. Its bare levels are that slab's, and the work is measured against it."]}, "run_times": ["structure search with the learned potential PET-MAD and D3 (264 atoms): 1,122 s on 16 vCPUs (AMD EPYC).", "r²SCAN+rVV10 potentials and edges of a bulk crystal in our DFT code, 2 runs (2 to 12 atoms): 6 to 9 s each on 16 vCPUs (AMD EPYC, Intel Xeon).", "HSE06 band edges of a bulk crystal in our DFT code, 2 runs (2 to 12 atoms): 7 to 11 s each on 16 vCPUs (Intel Xeon).", "r²SCAN+rVV10 relaxation of a slab in our DFT code, 5 runs (120 to 264 atoms): 133 to 1,597 s each on 16 vCPUs (AMD EPYC, Intel Xeon).", "r²SCAN+rVV10 single point of a slab in our DFT code, 5 runs (120 to 264 atoms): 50 to 319 s each on 16 vCPUs (AMD EPYC, Intel Xeon)."]}